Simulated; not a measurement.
{"property": "ideal shear strength", "host": "GaSb", "host_structure": "zinc-blende", "load": "shear on (1 1 1) along [1 -1 0]", "series": ["Ideal strengths of zinc-blende GaSb", "The ideal strength of zinc-blende crystals in shear on (1 1 1) along [1 -1 0]"], "definition": "The crystal's (1 1 1) planes, whose normal is z, are sheared evenly towards [1 -1 0], which is x, with its atoms and the other five stresses relaxed. The ideal strength is the first peak of the true stress against the engineering strain, along a path that keeps the cell's periodicity and the symmetry that the load leaves. It is an upper bound for a crystal with no defects, and real ones usually fail far below it.", "method": "r²SCAN, PBEsol and RPBE each relaxed the crystal and followed its own path, in VASP 6.6.1 (a patched build), in a cell of 2 atoms with 4,096 k-points and Gaussian smearing of 0.1 eV. All values are from plane waves to 600 eV and the PAW datasets Ga_h and Sb_d_GW. Stresses were corrected for the basis's Pulay stress. An optimiser of ours relaxed whatever the load's symmetry leaves free, until what was left should change the stress by about 1% or 0.02 GPa, though a point, even the peak, can be some 6% high where the crystal is about to give way. The highest point was then nudged, within that symmetry, and relaxed again more tightly. A fall of under 2% or 0.03 GPa isn't counted as a peak. The peak is the highest calculated point, so its strain can be off by half a step, and its stress can be about 2% low. HSE06 is a single point at r²SCAN's peak, on 125 k-points. Its stress is the slope of its energy along that path, with r²SCAN's change to the finer mesh added, so it only estimates its own peak. The runs had no spin, and at the highest stress a start from parallel moments found no lower state. r²SCAN's path was tested near its highest stress, and further back if it was unstable there. The test took the phonons by finite displacements (Phonopy), at the 6 wavevectors of a supercell of 12 atoms with 108 k-points, and long waves in every direction from the elastic constants under that stress. It misses instabilities at other wavevectors, and any that has healed by that strain. Wavevectors are in the conventional cell's reciprocal vectors. Gaps are those on the k-mesh. There is no spin–orbit coupling, zero-point motion or temperature.", "known_errors": "On the cases calculated so far, the main method missed its check against published measurements, most of them taken from abstracts or at second hand: a crystal's lowest limit in shear differed from the stress at an indenter's first pop-in by 38% (1.9 GPa) at the median of 22 crystals, and was the higher in 12, and the order was right in 83% of the pairs whose measurements differ by over 30%. In a sample of cases, a finer k-mesh with less smearing moved most peaks by under 1%, but several metals' by up to 7%. Where a curve pauses, the mesh can also decide whether that pause counts as the first peak, and so change the value severalfold. Single points in a second code, our DFT code, on the same structures gave most peak stresses within 2%, and all over 1 GPa within 6%. Where PBEsol's peak was estimated in the same way as HSE06's, as a test, it missed that functional's own by 1% at the median, but by over 10% in a few cases.", "doubts": ["Some of these results are doubtful; see the notes after them."], "peak_stress_GPa": {"r2SCAN": 4.77, "PBEsol": 3.72, "RPBE": 3.94, "HSE06": 5.24}, "agreement": "The methods span 1.52 GPa, or 34% of their mean size.", "strain_at_the_peak_percent": {"r2SCAN": 28.0, "PBEsol": 24.5, "RPBE": 28.0}, "how_the_path_ends": {"r2SCAN, PBEsol and RPBE": "The stress passes through a smooth peak."}, "earlier_instability": "In r²SCAN no tested phonon or long wave is clearly unstable at a strain of 24.5%, where the stress is 99% of its highest.", "peak_stress_over_modulus_under_this_load_r2SCAN": 0.167, "unstrained_crystal": {"space_group": "F-43m (216)", "conventional_cell_to_which_the_indices_refer": {"r2SCAN": {"a_ang": 6.135}, "PBEsol": {"a_ang": 6.113}, "RPBE": {"a_ang": 6.283}}, "modulus_under_this_load_from_the_elastic_constants_r2SCAN_GPa": 28.6, "the_same_from_a_parabola_through_the_path's_first_three_points_r2SCAN_GPa": 27.6, "structure_r2SCAN": {"cell_ang": [[-2.169, -1.252, 3.542], [2.169, -1.252, 3.542], [0.0, 2.505, 3.542]], "atoms_ang": ["Ga 0.000 0.000 0.000", "Sb 0.000 0.000 2.657"]}}, "path_r2SCAN": {"columns": ["strain_percent", "stress_GPa", "energy_meV_per_atom", "volume_change_percent", "strain_along_z_percent", "the_Ga–Sb_bond_that_stretches_most_ang", "gap_eV"], "rows": ["0.0 | 0.0 | 0.0 | 0.0 | 0.0 | 2.657 | 0.38", "1.4 | 0.39 | 0.5 | 0.0 | 0.0 | 2.657 | 0.33", "3.5 | 1.0 | 3.2 | 0.0 | 0.0 | 2.658 | 0.26", "7.0 | 1.96 | 12.6 | 0.0 | 0.1 | 2.663 | 0.18", "10.5 | 2.82 | 27.8 | -0.1 | 0.3 | 2.67 | 0.06", "14.0 | 3.56 | 48.3 | -0.2 | 0.4 | 2.68 | 0.0", "17.5 | 4.15 | 73.3 | -0.3 | 0.5 | 2.692 | 0.0", "21.0 | 4.52 | 101.6 | -0.7 | 0.5 | 2.705 | 0.0", "24.5 | 4.71 | 132.0 | -1.1 | 0.4 | 2.718 | 0.0", "28.0 | 4.77 | 163.5 | -1.8 | 0.1 | 2.731 | 0.0", "31.5 | 4.69 | 195.2 | -2.7 | -0.3 | 2.743 | 0.0", "35.0 | 4.49 | 225.7 | -3.6 | -0.6 | 2.758 | 0.0"]}, "tests_of_stability_r2SCAN": {"columns": ["strain_percent", "lowest_phonon", "stiffness_of_the_softest_long_wave_GPa"], "rows": ["24.5 | 0.84 THz at q = (0.5, -0.5, -0.5) | 3.0"]}, "path_PBEsol_strain_percent_and_stress_GPa": "0.0 0.0; 1.4 0.35; 3.5 0.9; 7.0 1.74; 10.5 2.49; 14.0 3.11; 17.5 3.51; 21.0 3.69; 24.5 3.72; 28.0 3.62", "path_RPBE_strain_percent_and_stress_GPa": "0.0 0.0; 1.4 0.33; 3.5 0.82; 7.0 1.59; 10.5 2.3; 14.0 2.92; 17.5 3.37; 21.0 3.71; 24.5 3.93; 28.0 3.94; 31.5 3.82", "at_the_highest_stress_r2SCAN": {"space_group": "P1 (1)", "stresses_xx_yy_zz_yz_xz_xy_GPa_tension_positive": [0.01, 0.0, 0.01, 0.0, 4.77, 0.0], "bonds_in_the_cell_with_their_lengths_unstrained_and_here_ang": ["1 Ga–Sb: 2.66 to 2.73", "1 Ga–Sb: 2.66 to 2.72", "1 Ga–Sb: 2.66 to 2.66", "1 Ga–Sb: 2.66 to 2.63"], "structure": {"cell_ang": [[-1.195, -1.609, 3.546], [3.0, -1.609, 3.546], [1.171, 2.201, 3.546]], "atoms_ang": ["Ga -0.051 0.001 0.038", "Sb 0.794 -0.255 2.622"]}}, "gaps_there_on_HSE06's_mesh_eV": {"HSE06": 0.0, "r2SCAN": 0.0}, "notes_on_the_results": {"doubts": ["HSE06's estimate is rough, since on its coarser k-mesh the same estimate of r²SCAN's own stress is 16% off."]}, "run_times": ["r²SCAN relaxation of the crystal, in VASP (2 atoms): 235 s on 16 vCPUs (AMD EPYC).", "r²SCAN relaxations along the path, in VASP, 8 runs (2 atoms): 1,076 to 2,102 s each on 16 vCPUs (AMD EPYC, Intel Xeon).", "r²SCAN single point at the peak, and a trial of moments, in VASP (2 atoms): 2,896 s on 16 vCPUs (AMD EPYC).", "HSE06 single point at the peak, in VASP (2 atoms): 2,347 s on 32 vCPUs (Intel Xeon).", "r²SCAN single point at the peak, in VASP (2 atoms): 38 s on 16 vCPUs (AMD EPYC).", "r²SCAN phonons and stiffness of the unstrained crystal, in VASP (32 atoms): 6,868 s on 32 vCPUs (Intel Xeon).", "r²SCAN phonons and stiffness of the strained crystal, in VASP (12 atoms): 14,049 s on 32 vCPUs (AMD EPYC).", "PBEsol relaxation of the crystal, in VASP (2 atoms): 38 s on 16 vCPUs (AMD EPYC).", "PBEsol relaxations along the path, in VASP, 2 runs (2 atoms): 1,494 to 1,645 s each on 16 vCPUs (AMD EPYC).", "RPBE relaxation of the crystal, in VASP (2 atoms): 53 s on 16 vCPUs (AMD EPYC).", "RPBE relaxations along the path, in VASP, 3 runs (2 atoms): 1,252 to 1,571 s each on 16 vCPUs (AMD EPYC, Intel Xeon)."]}